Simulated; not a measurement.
{"material": "P4₂/nmc ZrO₂(001) on R-3m SrCeN₂(10-14)", "family": "junctions of semiconductors and insulators", "design": {"substrate": "SrCeN2", "film": "ZrO2 P4_2/nmc", "fit": 1}, "method": "One abrupt interface between two stoichiometric slabs in vacuum, at 0 K, with the film strained to the substrate. Indices are on the axes of each space group's standard setting. Each crystal was relaxed beforehand in r²SCAN+rVV10 in VASP. The learned potential PET-MAD ranked its faces and endings, and with D3 chose the arrangement, and but for magnetic metals and some other magnets set the film's thinning and inner displacements and each slab's far face, which DFT holds as they are. r²SCAN+rVV10 in our DFT code (PAW, 480 eV, dipole correction) relaxed up to 6 Å on each side of the interface, and the same atoms of each slab alone, for up to three pairs of endings. The values are those of the pair with the highest work of separation less the cost of its two cuts, which is the potential's less what the bare slabs gain in DFT. Band edges are those of the unstrained bulk crystals in HSE06, plus any spin–orbit shift from r²SCAN in VASP, lined up by the atoms' potentials in each slab's middle, and followed to the interface along any field there.", "check_against_measurements": {"summary": "The valence offsets were compared with published measurements on 103 pairs, whatever face was measured, and the conduction offsets on 40, many of them derived from measured gaps. They were 0.91 and 0.93 eV off (root mean square). Half of the valence offsets were within 0.38 eV, but 19 missed by over 1 eV, and the worst by 3.9 eV. Sorted afterwards, those with a face that is said to be made neutral by a partly filled plane, or with a warning of a field, did no better than predicting no change, and those with a gap of over 6 eV were about 1.2 eV off. The work and the dipole are unchecked. About a fifth of the library was added after this comparison: most of its magnets, ordered alloys and semimetals, every crystal of over 24 atoms, and those with Pr, Nd or a noble gas.", "properties": {"valence offset": {"bar": "missed, with a mean error in a change of 0.92 eV, against a bar of 0.35 and 1.76 for predicting no change", "least_change_taken_as_resolved": "0.95 eV"}, "conduction offset": {"bar": "missed, with a mean error in a change of 0.70 eV, against a bar of 0.35 and 1.42 for predicting no change", "least_change_taken_as_resolved": "0.95 eV"}}}, "warnings": ["Nothing tests how far the two crystals would react in time, or whether this interface could be grown. Other faces, endings or oxygen contents can give very different values."], "substrate": {"formula": "SrCeN2", "space_group": "R-3m", "lattice_lengths_A": [3.631, 3.631, 17.903], "face": "(10-14)", "cells_in_the_ending": 1, "outer_planes_before_relaxing": "SrCeN₂, SrCeN₂ at 2.7 Å", "on_the_relaxed_bare_face": "each element's outermost atom lies at a depth of 0.0 Å for Sr, 0.1 Å for N and 0.1 Å for Ce", "hse06_gap_eV": 1.97, "r2scan_rvv10_gap_without_spin_orbit_coupling_eV": 1.41, "spin_orbit_coupling_included": true, "bare_ionisation_energy_eV": 3.58, "bare_electron_affinity_eV": 1.61}, "film": {"formula": "ZrO2", "space_group": "P4_2/nmc", "lattice_lengths_A": [3.596, 3.596, 5.201], "face": "(001)", "cells_in_the_ending": 1, "outer_planes_before_relaxing": "O, Zr at 1.0 Å, O at 2.1 Å, O at 2.6 Å", "on_the_relaxed_bare_face": "each element's outermost atom lies at a depth of 0.0 Å for O and 0.9 Å for Zr", "note": "The lattice lengths are the unstrained crystal's, and the bare levels the strained film's.", "hse06_gap_eV": 5.69, "r2scan_rvv10_gap_without_spin_orbit_coupling_eV": 4.58, "spin_orbit_coupling_included": true, "bare_ionisation_energy_eV": 8.88, "bare_electron_affinity_eV": 3.19}, "fit": "2 cells of ZrO₂(001) on 1 of SrCeN₂(10-14), with [100] along [1-210], in 26.5 Å² and 78 atoms; the film is strained by +1.4% and +1.0% in the plane and −0.3% along its normal", "values": {"valence_offset_eV": -2.61, "conduction_offset_eV": 1.11, "work_of_separation_J_per_m2": 1.41, "shortest_distance_across_A": 2.32, "interface_dipole_eV": 2.69, "alignment": "straddling (type I), with the lower conduction edge in SrCeN₂ and the higher valence edge in SrCeN₂"}, "standard_errors": {}, "definitions": {"valence_offset_eV": "The film's valence edge less the substrate's.", "conduction_offset_eV": "The film's conduction edge less the substrate's.", "work_of_separation_J_per_m2": "The energy to part the interface into two relaxed slabs, with the film still strained.", "shortest_distance_across_A": "The shortest distance between an atom of the substrate and one of the film.", "interface_dipole_eV": "How far joining raises the film's levels against the substrate's, from where a common vacuum level puts them."}, "search": ["the learned potential PET-MAD, with D3's dispersion, relaxed 32 placings, and has a work of separation of 1.70 J/m² for this one", "SrCeN₂ ends, before relaxing and in one cell of its face, in SrCeN₂, SrCeN₂ at 2.7 Å", "ZrO₂ ends, before relaxing and in one cell of its face, in O, Zr at 1.0 Å, O at 2.1 Å, O at 2.6 Å"], "other_endings": [], "bonding": "shortest distance across 2.32 Å (O–Sr, the film's atom first); contacts within 1.17 times their covalent radii and 0.7 Å of both atoms' shortest: O–Sr 7.6 per nm² at 2.32–2.70 Å, Zr–N 3.8 per nm² at 2.35 Å, O–Ce 3.8 per nm² at 2.43 Å", "structure": {"cell_A": [[3.631, 0.0, 0.0], [0.0, 7.294, 0.0], [0.0, 0.0, 53.76]], "symbols": "N Sr Ce N N Sr Ce N N Sr Ce N N Sr Ce N N Sr Ce N N Sr Ce N N Sr Ce N N Sr Ce N N Sr Ce N O Zr O O Zr O O Zr O O Zr O O Zr O O Zr O O Zr O O Zr O O Zr O O Zr O O Zr O O Zr O O Zr O O Zr O", "substrate_atoms": 36, "positions_from_the_learned_potential_A": [[1.81, 2.22, 6.96], [3.63, 0.12, 6.85], [0.01, 3.73, 7.0], [1.8, 5.39, 7.16], [0.01, 3.94, 9.31], [1.82, 1.91, 9.5], [1.81, 5.59, 9.46], [3.63, 7.19, 9.6], [1.82, 5.77, 11.9], [3.63, 3.74, 12.04], [3.63, 0.09, 12.04], [1.82, 1.71, 12.19], [3.63, 0.28, 14.47], [1.82, 5.55, 14.62], [1.82, 1.9, 14.62], [3.63, 3.52, 14.76], [1.82, 2.09, 17.05], [3.63, 0.06, 17.19], [3.63, 3.71, 17.19], [1.82, 5.32, 17.34], [3.63, 3.9, 19.62], [1.82, 1.87, 19.76], [1.82, 5.52, 19.76], [3.63, 7.13, 19.91], [1.82, 5.71, 22.19], [3.63, 3.68, 22.34], [3.63, 0.03, 22.34], [1.82, 1.65, 22.48], [0.0, 0.2, 24.71], [1.82, 5.49, 24.91], [1.82, 1.85, 24.9], [3.63, 3.46, 25.04], [1.82, 2.02, 27.14], [0.0, 0.04, 27.51], [3.63, 3.64, 27.46], [1.8, 5.09, 27.45], [2.05, 0.05, 46.91], [2.06, 5.52, 45.99], [0.24, 5.52, 45.07], [2.06, 0.05, 44.31], [0.24, 0.04, 43.36], [0.26, 5.51, 42.37], [2.08, 0.04, 41.74], [2.08, 5.51, 40.75], [0.26, 5.51, 39.73], [2.08, 0.04, 39.18], [0.26, 0.04, 38.16], [0.26, 5.51, 37.13], [2.08, 0.04, 36.59], [2.08, 5.51, 35.57], [0.26, 5.63, 34.53], [2.06, 0.16, 33.91], [0.26, 0.04, 32.97], [0.07, 5.52, 31.98], [1.79, 0.06, 31.21], [1.79, 5.54, 30.3], [3.61, 5.8, 29.44], [2.05, 3.7, 46.91], [2.06, 1.87, 45.99], [0.24, 1.88, 45.07], [2.06, 3.7, 44.31], [0.24, 3.69, 43.36], [0.26, 1.87, 42.37], [2.08, 3.69, 41.74], [2.08, 1.87, 40.75], [0.26, 1.87, 39.73], [2.08, 3.69, 39.18], [0.26, 3.69, 38.16], [0.26, 1.87, 37.13], [2.08, 3.69, 36.59], [2.08, 1.87, 35.57], [0.26, 1.99, 34.53], [2.07, 3.81, 33.91], [0.26, 3.7, 32.98], [0.04, 1.9, 31.97], [1.79, 3.72, 31.16], [1.84, 1.88, 30.36], [0.02, 1.87, 29.4]], "relaxed_positions_A": [[1.81, 2.22, 6.96], [3.63, 0.12, 6.85], [0.01, 3.73, 7.0], [1.8, 5.39, 7.16], [0.01, 3.94, 9.31], [1.82, 1.91, 9.5], [1.81, 5.59, 9.46], [3.63, 7.19, 9.6], [1.82, 5.77, 11.9], [3.63, 3.74, 12.04], [3.63, 0.09, 12.04], [1.82, 1.71, 12.19], [3.63, 0.28, 14.47], [1.82, 5.55, 14.62], [1.82, 1.9, 14.62], [3.63, 3.52, 14.76], [1.82, 2.09, 17.05], [3.63, 0.06, 17.19], [3.63, 3.71, 17.19], [1.82, 5.32, 17.34], [3.63, 3.9, 19.62], [1.82, 1.87, 19.76], [1.82, 5.52, 19.76], [3.63, 7.13, 19.91], [1.82, 5.71, 22.19], [3.63, 3.68, 22.34], [3.63, 0.03, 22.34], [1.82, 1.65, 22.48], [0.0, 0.19, 24.74], [1.82, 5.51, 24.95], [1.82, 1.86, 24.87], [3.63, 3.52, 25.1], [1.83, 2.0, 27.11], [0.01, 0.13, 27.49], [3.63, 3.58, 27.47], [1.81, 5.04, 27.89], [1.97, 0.12, 46.85], [1.97, 5.59, 45.92], [0.16, 5.59, 45.0], [1.98, 0.12, 44.25], [0.16, 0.11, 43.29], [0.17, 5.58, 42.31], [2.0, 0.11, 41.67], [2.0, 5.58, 40.69], [0.18, 5.58, 39.66], [2.0, 0.11, 39.12], [0.18, 0.11, 38.09], [0.18, 5.58, 37.07], [2.0, 0.11, 36.53], [2.0, 5.58, 35.5], [0.18, 5.49, 34.5], [1.99, 0.04, 33.9], [0.18, 0.14, 32.88], [0.14, 5.59, 31.94], [1.87, 0.19, 31.28], [1.79, 5.67, 30.15], [3.62, 6.34, 29.55], [1.97, 3.77, 46.85], [1.97, 1.94, 45.92], [0.16, 1.94, 45.0], [1.98, 3.77, 44.25], [0.16, 3.76, 43.29], [0.17, 1.93, 42.31], [2.0, 3.76, 41.67], [2.0, 1.93, 40.69], [0.18, 1.93, 39.66], [2.0, 3.76, 39.12], [0.18, 3.76, 38.09], [0.18, 1.93, 37.07], [2.0, 3.76, 36.53], [2.0, 1.93, 35.5], [0.18, 1.86, 34.5], [2.0, 3.7, 33.87], [0.19, 3.83, 32.9], [0.1, 2.0, 31.93], [1.87, 3.84, 31.1], [1.83, 1.98, 30.37], [0.03, 2.06, 29.37]], "largest_force_eV_per_A": 0.059}, "run_times": ["structure search with the learned potential PET-MAD and D3 (78 atoms): 159 s on 16 vCPUs (AMD EPYC).", "r²SCAN+rVV10 potentials and edges of a bulk crystal in our DFT code (4 atoms): 7 s on 16 vCPUs (AMD EPYC).", "HSE06 band edges of a bulk crystal in our DFT code (4 atoms): 21 s on 16 vCPUs (AMD EPYC).", "r²SCAN+rVV10 potentials and edges of a bulk crystal in our DFT code (6 atoms): 4 s on 16 vCPUs (AMD EPYC).", "HSE06 band edges of a bulk crystal in our DFT code (6 atoms): 6 s on 16 vCPUs (AMD EPYC).", "r²SCAN+rVV10 relaxation of a slab in our DFT code, 2 runs (36 to 78 atoms): 580 to 2,919 s each on 16 vCPUs (Intel Xeon).", "r²SCAN+rVV10 single point of a slab in our DFT code, 2 runs (36 to 78 atoms): 126 to 972 s each on 16 vCPUs (Intel Xeon).", "r²SCAN+rVV10 relaxation of a slab in our DFT code (42 atoms): 43 s on 16 vCPUs (Intel Xeon).", "r²SCAN+rVV10 single point of a slab in our DFT code (42 atoms): 31 s on 16 vCPUs (Intel Xeon)."]}